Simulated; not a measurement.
{"title": "Ordered monolayers of R–SH (R = butyl) on bare RuAl(110)", "method": "Plane-wave PAW DFT in VASP 6.6.1, at 0 K with no vibrations. rev-vdW-DF2 relaxed the structures, and r²SCAN+rVV10, optB88-vdW and BEEF-vdW are single points on those. The three vdW-DFs use VASP's recommended PAW datasets at 500 eV, and r²SCAN+rVV10 harder ones at 600 eV. The single points have real-space projectors, a dipole correction and on a metal a finer mesh of k-points than the relaxations. Smearing is Gaussian, of 0.15 eV on a metal and otherwise 0.03, and energies are extrapolated to none. At each density, rigid molecules with extended chains were packed from random starts, the learned potential PET-MAD-S with D3 relaxed and varied the best of those, and DFT relaxed the lowest few. The free molecule is the lowest of up to four conformers, with its chain extended. Where a layer seemed to lie too high it had a further start, which was built from a like layer with another tail or on a like face, or came from a longer search on the potential.", "known_errors": "This kind of calculation missed our marks against measured monolayers, each of which was compared at its measured density, or else at the one with the lowest energy per molecule. For 33 layers the change of work function was off by 0.5 to 0.6 eV (69 to 87%, by the functional), mostly too negative, which is about as poor as guessing one value. Only 8 of those were measured from a clean face, and there rev-vdW-DF2 was off by 0.4 eV (56%). The tilts of 22 were off by 23° (109%), mostly too large. The thicknesses of 13 were off by 18%, and the densities of 18 by 19%, both mostly too small. The energies are unchecked. A second, harder search of 55 random layers found a packing over 0.1 eV lower for 3 of them, by up to 0.3 eV (16%). It moved their changes of work function, which depend strongly on the packing, by about 0.14 eV (12%) on average, and by up to 1.6 eV. Finer k-points moved 16 layers' energies by at most 0.02 eV (0.3% on average). The layer is a perfect crystal with at most three molecules in its cell, on a flat face. So small a cell can space the heads unevenly, which overstates a layer's crowding. A real layer has disordered chains, domains and pinholes, and may rebuild the face, as thiolates do on Cu, Ag and Au by binding adatoms. The search started from the stated form of the head, with acidic protons free to move, so another form may be lower. No barrier to forming the layer, or to its falling apart, was calculated. The energies leave out the entropy that a gas loses on binding, and any solvent, so they don't by themselves say which density forms. ", "face": {"name": "bare RuAl(110)", "made": "The slab was cut from the bulk crystal, with 4 atomic layers. The lowest 2 are held at the bulk's places. It keeps the lattice constants of r²SCAN+rVV10, and was relaxed again in each layer's own cell.", "caveat": "In r²SCAN+rVV10 this slab is slightly lower with weak magnetic moments, which may be an artefact of the functional."}, "molecule": {"formula": "C₄H₁₀S", "smiles": "SCCCC", "R": "butyl"}, "equation": "R–SH → RS* + ½ H₂", "notation": "* marks what is on the face, and a negative energy is downhill from the clean face and the gas. A tilt is from the face's normal, and the thickness runs from the clean face's highest atom to each molecule's highest, both other than H, and is averaged over the cell's molecules. The change of work function is that of the vacuum level over the face, against that under the slab.", "layers": [{"molecules_per_nm²": 5.32, "area_per_molecule_Å²": 18.8, "molecules_in_the_cell": 2, "k_points": "6×8", "energy_of_the_equation_per_molecule_eV": {"rev-vdW-DF2": -2.26, "r²SCAN+rVV10": -2.36, "optB88-vdW": -2.32, "BEEF-vdW": -1.8}, "energy_per_area_in_rev-vdW-DF2_eV_per_nm²": -12.0, "change_of_work_function_eV": {"rev-vdW-DF2": -1.42, "r²SCAN+rVV10": -1.42, "optB88-vdW": -1.37, "BEEF-vdW": -1.28}, "work_function_of_the_clean_slab_eV": {"rev-vdW-DF2": 4.94, "r²SCAN+rVV10": 4.81, "optB88-vdW": 4.91, "BEEF-vdW": 4.91}, "tilt_of_each_tail_degrees": [18, 32], "thickness_Å": 6.7, "gauche_bonds_within_the_cell's_tails": 0, "each_molecule's_bonds_to_the_face_Å": ["S–Ru 2.29, S–Ru 2.38", "S–Ru 2.32, S–Ru 2.40"], "packings_relaxed_with_the_potential": 79, "DFT's_other_packings_above_it_eV_per_molecule": [0.02, 0.14]}, {"molecules_per_nm²": 3.99, "area_per_molecule_Å²": 25.1, "molecules_in_the_cell": 1, "k_points": "9×9", "energy_of_the_equation_per_molecule_eV": {"rev-vdW-DF2": -2.46, "r²SCAN+rVV10": -2.58, "optB88-vdW": -2.48, "BEEF-vdW": -2.03}, "energy_per_area_in_rev-vdW-DF2_eV_per_nm²": -9.8, "change_of_work_function_eV": {"rev-vdW-DF2": -1.25, "r²SCAN+rVV10": -1.25, "optB88-vdW": -1.2, "BEEF-vdW": -1.13}, "work_function_of_the_clean_slab_eV": {"rev-vdW-DF2": 4.95, "r²SCAN+rVV10": 4.81, "optB88-vdW": 4.92, "BEEF-vdW": 4.91}, "tilt_of_each_tail_degrees": [46], "thickness_Å": 5.7, "gauche_bonds_within_the_cell's_tails": 0, "each_molecule's_bonds_to_the_face_Å": ["S–Ru 2.34, S–Ru 2.34"], "packings_relaxed_with_the_potential": 57, "DFT's_other_packings_above_it_eV_per_molecule": [0.04]}, {"molecules_per_nm²": 3.19, "area_per_molecule_Å²": 31.3, "molecules_in_the_cell": 2, "k_points": "4×8", "energy_of_the_equation_per_molecule_eV": {"rev-vdW-DF2": -2.44, "r²SCAN+rVV10": -2.56, "optB88-vdW": -2.45, "BEEF-vdW": -1.93}, "energy_per_area_in_rev-vdW-DF2_eV_per_nm²": -7.8, "change_of_work_function_eV": {"rev-vdW-DF2": -1.16, "r²SCAN+rVV10": -1.19, "optB88-vdW": -1.13, "BEEF-vdW": -1.05}, "work_function_of_the_clean_slab_eV": {"rev-vdW-DF2": 4.94, "r²SCAN+rVV10": 4.82, "optB88-vdW": 4.92, "BEEF-vdW": 4.91}, "tilt_of_each_tail_degrees": [76, 51], "thickness_Å": 4.7, "gauche_bonds_within_the_cell's_tails": 0, "each_molecule's_bonds_to_the_face_Å": ["S–Ru 2.33, S–Ru 2.34", "S–Ru 2.33, S–Ru 2.34"], "packings_relaxed_with_the_potential": 73, "DFT's_other_packings_above_it_eV_per_molecule": [0.0, 0.07, 0.16]}], "between_the_densities": {"molecules_per_nm²_with_the_lowest_energy_per_molecule": {"rev-vdW-DF2": 3.99, "r²SCAN+rVV10": 3.99, "optB88-vdW": 3.99, "BEEF-vdW": 3.99}, "one_density_is_within_0.05_eV_of_the_lowest_in_every_method": true, "energy_of_each_added_molecule_eV": {"from 3.19 to 3.99 per nm²": {"rev-vdW-DF2": -2.5, "r²SCAN+rVV10": -2.6, "optB88-vdW": -2.6, "BEEF-vdW": -2.4}, "from 3.99 to 5.32 per nm²": {"rev-vdW-DF2": -1.7, "r²SCAN+rVV10": -1.7, "optB88-vdW": -1.8, "BEEF-vdW": -1.1}}, "note": "An added molecule's energy is a small difference between two layers, which magnifies their errors several times."}, "structure_of_one_layer": {"molecules_per_nm²": 5.32, "cell_Å": [[-5.954, 4.21, 0.0], [-2.977, -4.21, 0.0], [0.0, 0.0, 30.0]], "atoms_Å": ["Ru -2.98 2.10 1.00 held", "Al -1.49 0.00 1.00 held", "Ru -2.98 0.00 3.10 held", "Al -4.47 -2.10 3.10 held", "Ru -2.98 2.11 5.22", "Al -4.48 -0.01 5.25", "Ru -5.97 -0.05 7.69", "Al -4.47 2.08 7.24", "Ru -2.98 -2.10 1.00 held", "Al -7.44 0.00 1.00 held", "Ru 0.00 0.00 3.10 held", "Al -1.49 -2.10 3.10 held", "Ru -2.98 -2.10 5.20", "Al -1.49 0.00 5.18", "Ru -3.01 -0.04 7.39", "Al -4.48 -2.18 7.29", "Ru -5.95 2.10 1.00 held", "Al -4.47 0.00 1.00 held", "Ru -5.95 0.00 3.10 held", "Al -4.47 2.10 3.10 held", "Ru -5.95 2.10 5.21", "Al -7.43 0.01 5.25", "Ru -2.94 -4.20 7.38", "Al -1.47 -2.04 7.29", "S -4.24 -0.07 9.33", "C -4.26 -1.48 10.53", "C -4.70 -0.92 11.88", "C -4.96 -1.99 12.94", "C -5.49 -1.40 14.24", "H -3.23 -1.90 10.56", "H -4.94 -2.27 10.16", "H -3.93 -0.22 12.24", "H -5.61 -0.32 11.74", "H -5.68 -2.73 12.54", "H -4.03 -2.56 13.13", "H -4.77 -0.69 14.68", "H -5.68 -2.18 15.00", "H -6.43 -0.85 14.07", "S -4.72 4.44 9.35", "C -5.06 3.04 10.52", "C -5.96 3.52 11.65", "C -6.28 2.38 12.63", "C -7.12 2.83 13.82", "H -4.10 2.66 10.89", "H -5.55 2.23 9.95", "H -5.47 4.35 12.19", "H -6.90 3.92 11.23", "H -6.80 1.59 12.08", "H -5.33 1.94 12.99", "H -6.59 3.60 14.42", "H -7.34 1.99 14.50", "H -8.08 3.26 13.50"]}, "run_times": ["rev-vdW-DF2 relaxation of a molecule in VASP, with the learned potential PET-MAD-S choosing the steps, 2 runs (15 atoms): 190 to 277 s each on 32 vCPUs (AMD EPYC).", "single points of a molecule in VASP, in rev-vdW-DF2, optB88-vdW, BEEF-vdW (15 atoms): 207 s on 32 vCPUs (Intel Xeon).", "single points of a molecule in VASP, in r²SCAN+rVV10 (15 atoms): 176 s on 32 vCPUs (Intel Xeon).", "rev-vdW-DF2 relaxation of a molecule in VASP, with the learned potential PET-MAD-S choosing the steps (2 atoms): 160 s on 8 vCPUs (AMD EPYC).", "single points of a molecule in VASP, in rev-vdW-DF2, optB88-vdW, BEEF-vdW (2 atoms): 206 s on 8 vCPUs (AMD EPYC).", "single points of a molecule in VASP, in r²SCAN+rVV10 (2 atoms): 183 s on 8 vCPUs (AMD EPYC).", "search over packings with the learned potential PET-MAD-S and D3, 3 runs (52 to 68 atoms): 281 to 315 s each on 32 vCPUs (AMD EPYC, Intel Xeon).", "rev-vdW-DF2 relaxation in VASP, with the learned potential PET-MAD-S choosing the steps, 7 runs (52 to 68 atoms): 717 to 1,856 s each on 32 vCPUs (AMD EPYC, Intel Xeon).", "rev-vdW-DF2 relaxation in VASP, with the learned potential PET-MAD-S choosing the steps, 11 runs (16 to 40 atoms): 427 to 1,829 s each on 16 vCPUs (AMD EPYC, Intel Xeon).", "single points in VASP, in rev-vdW-DF2, optB88-vdW, BEEF-vdW, 3 runs (52 to 68 atoms): 1,296 to 3,158 s each on 32 vCPUs (AMD EPYC).", "single points in VASP, in r²SCAN+rVV10, 6 runs (16 to 68 atoms): 1,149 to 2,948 s each on 32 vCPUs (AMD EPYC, Intel Xeon).", "single points in VASP, in rev-vdW-DF2, with spin, 2 runs (52 to 68 atoms): 575 to 868 s each on 32 vCPUs (AMD EPYC).", "single points in VASP, in rev-vdW-DF2, optB88-vdW, BEEF-vdW, 5 runs (16 to 40 atoms): 1,172 to 3,586 s each on 16 vCPUs (AMD EPYC).", "search over packings with the learned potential PET-MAD-S and D3 (30 atoms): 167 s on 16 vCPUs (AMD EPYC).", "single points in VASP, in rev-vdW-DF2, with spin (30 atoms): 608 s on 16 vCPUs (AMD EPYC)."]}